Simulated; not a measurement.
{"series": "Adsorption of compounds of Hf on bare β-Si₃N₄(0001)", "what_changes": "the ligands", "about": "These values are gathered from the members' own records, and the series may have further members that aren't given here. A pair of members is compared in the methods that have both. The methods disagree on it if two put it in opposite orders, each by more than any stated margin, and it's otherwise too close to tell if one is within that margin. Signs are counted likewise. A percentage is null where the mean size is within the margin. Agreement between methods doesn't show that they're right.", "quantities": [{"quantity": "adsorption energy, in eV", "methods_and_checks": ["Plane-wave PAW DFT, with one adsorbate in a periodic slab's cell. A learned potential proposed the poses, r²SCAN+rVV10 relaxed the best, and the other functionals took its lowest structure, which they relaxed again on metals and left as it was elsewhere, so another form may be lower in them. Each value is for the lowest structure found in which the adsorbate stays whole, counted from the clean slab and the free adsorbate, and is negative for binding. A member that reacted in every start, or in effect in its lowest structure, is missing. Reactions weren't searched for and no barrier was calculated, so a member with no remark on a lower product may be only metastable too. Members can also differ in their cell, as each one's coverage shows, and unlike surfaces in their slab's thickness and in how fully they're ended."], "members": [{"member": "HfCl4", "note": "0.7 per nm²; Hf bonded to the surface's N at 2.21 Å, with 3 Hf–Cl bonds much stretched; counted from a metastable form of the clean slab; its class is unchecked against measurements; its own record has a doubt", "r²SCAN+rVV10": -5.81, "rev-vdW-DF2": -5.25, "RPBE-D3": -4.82, "HSE06-D3": -6.36, "ωB97M-V": -6.16}, {"member": "Hf(NMe2)4", "note": "0.7 per nm²; Hf bonded to the surface's N at 2.33 Å, with 1 Hf–N bond much stretched; counted from a metastable form of the clean slab; its class is unchecked against measurements; its own record has a doubt", "r²SCAN+rVV10": -8.63, "rev-vdW-DF2": -7.84, "RPBE-D3": -7.41, "HSE06-D3": -9.08, "ωB97M-V": -9.31}, {"member": "HfCp(NMe2)3", "note": "0.7 per nm²; Hf bonded to the surface's N at 2.28 Å, with 4 Hf–C and 1 Hf–N bonds much stretched; counted from a metastable form of the clean slab; its class is unchecked against measurements; its own record has a doubt", "r²SCAN+rVV10": -7.59, "rev-vdW-DF2": -6.91, "RPBE-D3": -6.67, "HSE06-D3": -8.17, "ωB97M-V": -8.18}, {"member": "Hf(NEtMe)4", "note": "0.7 per nm²; Hf bonded to the surface's N at 2.30 Å, with 2 Hf–N bonds much stretched; counted from a metastable form of the clean slab; its class is unchecked against measurements; its own record has a doubt", "r²SCAN+rVV10": -8.12, "rev-vdW-DF2": -7.37, "RPBE-D3": -6.96, "HSE06-D3": -8.63, "ωB97M-V": -8.82}], "agreement": {"margin": 0.05, "all methods": {"on_each_member's_sign": {"agree": 4, "disagree": 0}, "on_each_pair's_order": {"agree": 6, "disagree": 0}}, "rev-vdW-DF2 against r²SCAN+rVV10": {"on_each_member's_sign": {"agree": 4, "disagree": 0}, "on_each_pair's_order": {"agree": 6, "disagree": 0}, "mean_difference": 0.695, "mean_absolute_difference_as_percent_of_the_mean_size": 9.2, "mean_absolute_difference_in_changes_between_members_as_percent_of_their_mean_size": 8.5}, "RPBE-D3 against r²SCAN+rVV10": {"on_each_member's_sign": {"agree": 4, "disagree": 0}, "on_each_pair's_order": {"agree": 6, "disagree": 0}, "mean_difference": 1.07, "mean_absolute_difference_as_percent_of_the_mean_size": 14.2, "mean_absolute_difference_in_changes_between_members_as_percent_of_their_mean_size": 11.9}, "HSE06-D3 against r²SCAN+rVV10": {"on_each_member's_sign": {"agree": 4, "disagree": 0}, "on_each_pair's_order": {"agree": 6, "disagree": 0}, "mean_difference": -0.523, "mean_absolute_difference_as_percent_of_the_mean_size": 6.9, "mean_absolute_difference_in_changes_between_members_as_percent_of_their_mean_size": 4.8}, "ωB97M-V against r²SCAN+rVV10": {"on_each_member's_sign": {"agree": 4, "disagree": 0}, "on_each_pair's_order": {"agree": 6, "disagree": 0}, "mean_difference": -0.58, "mean_absolute_difference_as_percent_of_the_mean_size": 7.7, "mean_absolute_difference_in_changes_between_members_as_percent_of_their_mean_size": 12.7}}}]}